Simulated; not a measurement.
{"title": "Diffusion of Ge through TiSi, as an interstitial", "series": ["Ge in silicides, between the sites", "Guests in TiSi, between the sites"], "method": "Plane-wave PAW DFT in our DFT code, in a neutral periodic cell of the ideal crystal, of fixed size, at 0 K, with no zero-point energy or spin–orbit coupling. The learned potential PET-MAD-S 1.6 proposed starting structures, and gives none of the values. r²SCAN relaxed them with quicker settings: a 2×2×2 k-mesh, a smearing of 0.2 eV, coarser grids, larger cores for a host's late metals, and plane waves that fade out around 390 eV. r²SCAN's energies are single points at those structures, on a 6×6×5 mesh (interpolated from a coarser one) with that cutoff at 390 eV and a search for lower electronic and magnetic states, and are extrapolated from a smearing of 0.1 eV to none. PBEsol, RPBE and optB86b-vdW gave single points on the coarse mesh, with spin only where r²SCAN has moments and with those structures stretched to each one's own lattice, and take r²SCAN's correction for the mesh.", "search": "The potential found 11 forms and tried 58 paths between them. r²SCAN then made 18 relaxations, screened the saddles that could matter by single points, and made 10 climbing-image elastic bands, from bent starts. No saddle's vibrations were calculated. The search lets the guest push out a host atom that stays near, but adds no other defect to the ideal crystal. This is diffusion through the perfect lattice, while in a real film grain boundaries are often much faster.", "definitions": "The migration barrier is the highest saddle of the lowest path found on which the guest can travel without end, over the defect's lowest form. The highest saddle over the guest's own element is the solution energy plus the barrier. The guest comes from diamond-cubic Ge. A relaxation volume is by how much the defect would swell the crystal at a fixed shape (which the bulk modulus also assumes), and directions are on the conventional cell's three axes.", "known_errors": "Interstitials' barriers in compounds haven't been checked against measurements. In tests, a final mesh 1.6 times as dense moved 9 barriers by 0.01 eV on average (0.4% of their size, and 0.03 eV at most), and 21 vacancies' formation energies by 0.03 eV on average (1.4% of their size, and 0.13 eV at most). Cells of twice the size moved 14 barriers by 0.09 eV on average (3.0% of their size, and 0.39 eV at most), and 12 vacancies' formation energies by 0.07 eV on average (2.3% of their size, and 0.29 eV at most). VASP in our DFT code's place moved 7 barriers by 0.01 eV on average (0.3% of their size, and 0.02 eV at most), and 4 vacancies' formation energies by 0.01 eV on average (0.3% of their size, and 0.02 eV at most). The search can miss a lower path or form. Of 53 routes that a test searched again, twice as hard and with other potentials, 4 ended with a saddle or a resting form over 0.1 eV lower, and 2 with one that much higher, by up to 23% of the barrier. ", "host": {"name": "TiSi", "structure": "FeB type", "space_group": "Pnma (62)", "r²SCAN lattice constants, Å": [6.507, 3.631, 4.99], "r²SCAN bulk modulus, GPa": 155, "supercell": "96 sites, at least 11.91 Å from their images", "formation energy, eV per atom": {"r²SCAN": -0.81, "PBEsol": -0.85, "RPBE": -0.74, "optB86b-vdW": -0.77}, "r²SCAN mean Bader charges, e": {"Ti": 1.26, "Si": -1.26}, "r²SCAN chemical potentials, in eV from the pure elements'": {"Ti-rich": {"Ti": 0.0, "Si": -1.61}, "Si-rich": {"Ti": -1.61, "Si": 0.0}}}, "values": {"migration barrier, eV": {"r²SCAN": 1.88, "PBEsol": 1.94, "RPBE": 1.79, "optB86b-vdW": 1.82}, "solution energy, eV": {"r²SCAN": 4.36, "PBEsol": 4.02, "RPBE": 4.09, "optB86b-vdW": 4.1}, "highest saddle over the guest's own element, eV": {"r²SCAN": 6.23, "PBEsol": 5.95, "RPBE": 5.88, "optB86b-vdW": 5.92}, "directions": "That barrier is for travel along [0 1 0] or any equivalent.", "migration barrier in all three dimensions, eV": {"r²SCAN": 2.26, "PBEsol": 2.2, "RPBE": 2.07, "optB86b-vdW": 2.09}, "with the guest never resting on a host atom's site": {"lowest such form over the lowest of all, eV": {"r²SCAN": 0.57, "PBEsol": 0.53, "RPBE": 0.55, "optB86b-vdW": 0.53}, "migration barrier from that form, eV": {"r²SCAN": 1.31, "PBEsol": 1.41, "RPBE": 1.24, "optB86b-vdW": 1.29}}, "agreement": "r²SCAN, PBEsol, RPBE and optB86b-vdW put the migration barrier from 1.79 to 1.94 eV, a spread of 8% of r²SCAN's value."}, "rates": {"about": "Each is log₁₀ of a rate in s⁻¹, as ν exp(−E/kT) with that functional's energy. ν is 3.7 THz, the frequency in a sine-shaped well of the limiting hop's r²SCAN height, length and mass. That leaves out the entropy and the number of equivalent hops, which can add two or more decades, and an error of 0.1 eV is 0.75 decades at 400 °C.", "one interstitial's passages over the highest saddle": {"100 °C": {"r²SCAN": -12.8, "PBEsol": -13.6, "RPBE": -11.6, "optB86b-vdW": -12.0}, "400 °C": {"r²SCAN": -1.5, "PBEsol": -1.9, "RPBE": -0.8, "optB86b-vdW": -1.1}, "800 °C": {"r²SCAN": 3.7, "PBEsol": 3.5, "RPBE": 4.2, "optB86b-vdW": 4.0}}}, "the lowest form, in r²SCAN": {"form": "The guest is on a site of Si, 0.07 Å from its centre. An atom of Si (3.2 Å from the guest) lies off the sites, 2.32 Å from an atom of Ti.", "guest's nearest atoms' distances, Å": {"Si": [2.45, 2.45], "Ti": [2.56, 2.59, 2.59, 2.59, 2.59, 2.87, 2.98]}, "guest's Bader charge, e": -1.23, "guest's Bader volume, Å³": 19.7, "guest's moment, μB": 0.0, "relaxation volume, Å³": 19.8, "atoms around the guest (x y z from it, Å)": "Si -0.61 1.83 -1.51; Si -0.61 -1.83 -1.51; Ti 0.87 0.00 2.40; Ti -1.49 -1.82 1.07; Ti -1.49 1.82 1.07; Ti 1.83 -1.83 -0.17; Ti 1.83 1.83 -0.17; Ti 1.13 0.00 -2.64; Ti -2.70 0.00 -1.26; Si -1.17 0.00 -3.00; Si 3.24 0.00 0.99"}, "the highest saddle, in r²SCAN": {"on a hop in which": "the guest moves 2.56 Å", "guest's nearest atoms' distances, Å": {"Ti": [2.23, 2.23, 2.88, 2.88], "Si": [2.28, 2.28]}, "guest's Bader charge, e": -1.06, "guest's Bader volume, Å³": 17.8, "guest's moment, μB": 0.0, "relaxation volume, Å³": 25.9, "atoms around the guest (x y z from it, Å)": "Ti 1.56 1.13 1.12; Ti -1.56 -1.13 -1.11; Si 0.24 0.94 -2.07; Si -0.25 -0.94 2.07; Ti 2.07 -0.87 -1.80; Ti -2.07 0.87 1.81; Ti 1.13 -2.64 0.64; Ti -1.14 2.64 -0.64; Si 3.06 -0.91 0.78; Si -3.07 0.91 -0.78; Si 0.28 -2.74 -1.82; Si -0.29 2.74 1.83"}, "path": {"about": "Energies here are r²SCAN's with the quicker settings, over form A, which is the lowest with the final ones. These hops can be repeated without end, and each round advances the guest by 1.82 Å along [0 1 0] on average.", "forms": {"A": {"energy, eV": 0.0, "form": "The guest is on a site of Si, 0.07 Å from its centre. An atom of Si (3.2 Å from the guest) lies off the sites, 2.32 Å from an atom of Ti."}, "B": {"energy, eV": 0.13, "form": "The guest is on a site of Si, 0.03 Å from its centre. An atom of Si (2.5 Å from the guest) lies off the sites, 2.31 Å from an atom of Ti."}, "C": {"energy, eV": 0.15, "form": "The guest is on a site of Si, 0.06 Å from its centre. An atom of Si (2.4 Å from the guest) lies off the sites, 2.3 Å from an atom of Ti."}, "D": {"energy, eV": 0.57, "form": "The guest lies off the sites, 2.02 Å from the nearest."}}, "hops": [{"from": "B", "to": "C", "in which": "an atom of Si moves 2.59 Å", "top, eV": 1.88}, {"from": "C", "to": "D", "in which": "an atom of Si moves 2.34 Å and the guest moves 2.27 Å", "top, eV": 0.93}, {"from": "D", "to": "D", "in which": "the guest moves 2.56 Å", "top, eV": 1.89}, {"from": "D", "to": "C", "in which": "an atom of Si moves 2.34 Å and the guest moves 2.27 Å", "top, eV": 0.93}, {"from": "C", "to": "B", "in which": "an atom of Si moves 2.59 Å", "top, eV": 1.88}]}, "run_times": ["r²SCAN relaxation of the perfect supercell, in our DFT code (96 atoms): 67 s on 16 vCPUs (AMD EPYC).", "r²SCAN single points at the full cutoff, on the fine mesh with a search for lower electronic states, and on the coarse mesh, in our DFT code, 7 runs (96 to 97 atoms): 21 to 29 s each on one H100.", "single points in PBEsol, RPBE, optB86b-vdW, in our DFT code, 2 runs (96 to 97 atoms): 13 to 28 s each on one H100.", "relaxations of a reference crystal or molecule in each functional, in our DFT code, 8 runs (2 to 8 atoms): 5 to 53 s each on 8 vCPUs (AMD EPYC).", "a search for forms and paths with the learned potential PET-MAD-S 1.6, which only proposes structures, 2 runs (97 atoms): 1,024 to 1,511 s each on 8 vCPUs (AMD EPYC).", "a stretch of the search for the lowest path, which is many r²SCAN relaxations and elastic bands, in our DFT code (97 atoms): 247 s on one H100."]}